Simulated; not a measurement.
{"material": "amorphous Sb₂₀Ge₁₁Se₅₁.₁S₁₇.₉", "family": "chalcogenide glasses", "design": {"Ge": 11, "As": 0, "Sb": 20, "Si": 0, "Ga": 0, "chalcogens": {"Se": 74, "S": 26}}, "nominal_atomic_percent": {"Sb": 20, "Ge": 11, "Se": 51.06, "S": 17.94}, "method": "One small cell of this glass. Two learned potentials were used, both NEPs fitted to r²SCAN-D3. The second is the first, fitted further with 1,739 structures of Sb with S, Se or Te. The second quenched this cell from the melt, at the density of its own larger glasses. The first's quench, which is also among the runs, only gave the glass's own record its density. r²SCAN-D3 in the DFT code relaxed the atoms without spin, with the volume held, and HSE06 was run on the result. A gap lies between a cell's highest filled and lowest empty levels at Γ. The gap without tail states leaves about four orbitals per hundred atoms out of each band. The formation energy is from the elements' crystals, with no correction. The quench is many orders of magnitude faster than any real melt's, and the glass has no hydrogen or pores, so a deposited film may be denser or lighter. This composition may crystallise or unmix when it is really melted. The potentials' structures are approximate, which can leave the gaps a little too narrow, and the second's haven't been compared with measurements.", "check_against_measurements": "None of these values has been checked against measurements.", "atoms_in_the_cell": {"Ge": 9, "S": 14, "Sb": 16, "Se": 41}, "shows_crystalline_order": false, "formation_energy_ev_per_atom": -0.161, "r2scan_gap_ev": null, "r2scan_gap_without_tail_states_ev": 1.897, "hse06_gap_ev": null, "hse06_gap_without_tail_states_ev": 2.449, "relaxation": {"converged": true, "largest_force_left_ev_per_angstrom": 0.053}, "structure_from_the_learned_potential": {"cubic_cell_side_angstrom": 13.523, "positions_angstrom": {"Ge": [[2.574, 0.219, 12.067], [7.698, 11.434, 9.109], [6.726, 8.088, 10.325], [2.186, 6.573, 6.689], [12.557, 8.04, 5.919], [8.389, 5.731, 4.302], [6.462, 5.061, 10.438], [5.889, 0.333, 10.576], [5.07, 12.129, 4.892]], "S": [[1.448, 12.668, 0.13], [5.766, 9.362, 11.882], [8.628, 12.668, 7.479], [3.17, 4.51, 6.861], [1.239, 9.284, 11.937], [8.081, 0.57, 11.065], [3.622, 7.838, 5.53], [5.538, 12.002, 9.354], [12.154, 2.442, 7.404], [11.961, 1.446, 12.828], [3.381, 1.328, 2.376], [0.41, 9.811, 6.006], [8.192, 6.458, 11.072], [1.916, 2.322, 11.711]], "Sb": [[2.725, 3.579, 0.159], [7.842, 5.47, 13.512], [12.861, 7.701, 11.702], [9.956, 13.21, 1.245], [0.854, 1.392, 7.604], [11.532, 3.911, 12.913], [10.689, 2.427, 9.364], [2.38, 3.107, 3.765], [5.794, 1.046, 2.797], [10.33, 9.33, 0.66], [0.063, 9.787, 8.433], [2.968, 7.462, 0.382], [10.826, 0.211, 4.714], [0.168, 11.545, 11.869], [4.02, 9.747, 7.044], [11.008, 3.824, 4.79]], "Se": [[12.238, 0.786, 10.74], [11.822, 11.369, 1.255], [5.044, 6.665, 9.442], [0.693, 3.471, 1.827], [8.875, 12.013, 11.092], [7.7, 7.853, 3.49], [9.154, 8.979, 4.985], [10.311, 11.302, 6.977], [1.948, 3.634, 8.462], [5.79, 4.599, 2.362], [7.131, 3.365, 8.935], [2.019, 12.408, 10.194], [11.195, 8.446, 3.988], [8.003, 10.594, 0.719], [6.251, 10.341, 5.863], [11.772, 4.53, 10.409], [11.606, 8.117, 8.072], [6.379, 4.49, 4.651], [5.398, 12.003, 2.559], [3.859, 5.984, 2.469], [2.012, 5.682, 12.309], [5.138, 2.149, 9.22], [8.978, 12.376, 3.509], [0.202, 6.024, 5.48], [7.989, 9.129, 8.624], [9.752, 5.6, 6.235], [0.742, 1.494, 5.012], [0.945, 7.784, 1.992], [9.785, 4.779, 2.665], [4.866, 0.181, 12.715], [12.022, 12.099, 8.394], [2.894, 11.672, 5.668], [5.771, 0.807, 5.388], [1.812, 7.452, 8.814], [5.715, 4.271, 12.51], [10.86, 9.416, 11.632], [6.66, 8.69, 0.28], [9.025, 3.27, 12.868], [12.586, 7.131, 0.769], [11.594, 1.325, 2.503], [9.152, 2.094, 5.314]]}}, "structure_relaxed_by_dft": {"cubic_cell_side_angstrom": 13.523, "positions_angstrom": {"Ge": [[2.504, 0.043, 12.455], [7.745, 11.543, 9.404], [7.135, 8.049, 10.367], [2.49, 6.81, 6.625], [12.692, 7.89, 5.65], [7.966, 5.319, 4.29], [6.857, 5.044, 10.652], [5.807, 0.335, 10.935], [4.914, 12.149, 5.094]], "S": [[1.332, 12.388, 0.405], [6.199, 9.365, 11.91], [8.495, 12.962, 7.817], [3.494, 4.855, 7.152], [0.697, 9.278, 11.563], [7.999, 0.667, 11.218], [3.962, 8.001, 5.48], [5.579, 12.105, 9.537], [12.07, 3.606, 7.434], [11.886, 0.73, 12.207], [3.142, 1.526, 2.37], [0.387, 9.739, 5.602], [8.644, 6.429, 10.831], [1.893, 2.185, 12.156]], "Sb": [[2.803, 3.75, 0.36], [8.69, 5.28, 0.37], [12.351, 7.735, 11.518], [10.164, 13.491, 0.734], [0.62, 2.134, 7.674], [12.335, 3.001, 12.913], [10.73, 2.576, 9.323], [2.437, 3.316, 3.887], [5.544, 0.909, 2.754], [10.164, 9.326, 0.911], [0.207, 9.736, 8.06], [2.891, 7.637, 0.005], [10.761, 13.286, 4.169], [13.393, 11.695, 12.064], [4.579, 9.596, 7.265], [11.022, 3.568, 5.062]], "Se": [[11.728, 0.076, 9.476], [11.719, 11.37, 1.276], [5.388, 6.615, 9.649], [0.759, 3.924, 2.022], [8.692, 12.1, 11.514], [7.714, 7.545, 3.443], [9.318, 8.656, 4.711], [9.917, 11.698, 6.775], [2.037, 4.111, 8.622], [5.444, 5.17, 2.356], [6.931, 3.214, 9.105], [1.835, 12.585, 10.437], [11.292, 7.704, 3.752], [7.835, 10.416, 1.349], [6.489, 10.533, 5.754], [12.639, 3.886, 10.47], [11.669, 8.119, 7.777], [5.723, 4.584, 4.641], [4.759, 11.957, 2.739], [3.41, 6.491, 2.336], [2.105, 5.641, 12.14], [4.914, 2.302, 9.902], [8.598, 12.761, 2.915], [0.614, 6.029, 5.381], [8.112, 9.335, 8.628], [9.309, 5.173, 6.228], [0.822, 1.703, 5.161], [0.71, 8.136, 1.464], [8.821, 3.853, 2.603], [4.812, 13.304, 13.014], [12.055, 12.749, 7.328], [3.109, 11.642, 6.545], [5.487, 0.901, 5.357], [2.01, 7.907, 8.666], [6.377, 4.38, 12.89], [10.293, 9.338, 11.815], [6.749, 8.513, 0.337], [9.704, 3.232, 12.709], [12.613, 6.801, 0.485], [11.7, 1.362, 2.263], [9.492, 1.617, 5.519]]}}, "notes_on_the_results": {"why_null": "Values of r2scan_gap_ev and hse06_gap_ev that aren't known to be sound are left out."}, "run_times": ["the first learned potential's quench at 0.5 K/ps in LAMMPS, 4 melts to a run, 4 runs (399 to 401 atoms): 4,835 to 5,398 s each on 4 vCPUs (Intel Xeon).", "the second learned potential's quench at 0.5 K/ps in LAMMPS, 16 melts to a run: 5,104 s on 16 vCPUs (Intel Xeon).", "the second learned potential's quench of small cells in LAMMPS, 6 cells to a run: 154 s on 8 vCPUs (AMD EPYC).", "r²SCAN-D3 relaxation of the atoms in the DFT code, 6 cells to a run: 513 s on 16 vCPUs (Intel Xeon).", "HSE06 single point, 6 cells to a run: 506 s on 16 vCPUs (Intel Xeon).", "r²SCAN-D3 single point, 6 cells to a run: 155 s on 16 vCPUs (AMD EPYC)."]}